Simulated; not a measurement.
{"series": "On NiF₂(110), one Ni atom takes one PMe₃ after another", "what_changes": "their number", "about": "These values are gathered from the members' own records, and the series may have further members that aren't given here. A pair of members is compared in the methods that have both. The methods disagree on it if two put it in opposite orders, each by more than any stated margin, and it's otherwise too close to tell if one is within that margin. Signs are counted likewise. A percentage is null where the mean size is within the margin. Agreement between methods doesn't show that they're right.", "quantities": [{"quantity": "the energy to take up the last ligand, in eV", "methods_and_checks": ["A model of a step in thermal atomic layer etching. Materials and reagents are varied systematically, so this pair needn't be a known or workable etch. Each value is the energy of its equation's right side less the left, so a large positive one is a very unfavourable step. What isn't in square brackets is a gas. Each gas is the one written molecule, though some would condense or form dimers, as those of Al and Ga do strongly. Plane-wave PAW DFT, with no zero-point terms. Learned potentials proposed the structures, r²SCAN+rVV10 converged them, and any other method is a single point on those. RPBE has no dispersion term, so can put a state that dispersion binds, as it does a large adsorbed molecule, far too high. This sort of step hasn't been checked against measurements on surfaces. With two or more ligands on the atom, one search alone can miss a far lower form. "], "members": [{"member": "1", "note": "[surface] + PMe₃ → [Ni with 1 PMe₃]. PMe₃ is trimethylphosphine. Its own record lists a doubt.", "r²SCAN+rVV10": -2.27, "HSE06-D3(BJ)": -2.07, "rev-vdW-DF2": -2.17, "RPBE": -1.09, "ωB97M-V": -2.06}, {"member": "2", "note": "[Ni with 1 PMe₃] + PMe₃ → [Ni with 2 PMe₃]. In r²SCAN+rVV10 another spin of the surface lies within 0.3 eV, which the other methods didn't calculate and may prefer. PMe₃ is trimethylphosphine. HSE06-D3(BJ) and rev-vdW-DF2 are less sure here.", "r²SCAN+rVV10": -0.07, "HSE06-D3(BJ)": 0.0, "ωB97M-V": -0.01}]}, {"quantity": "the energy for the atom to leave with its ligands, in eV", "methods_and_checks": ["A model of a step in thermal atomic layer etching. Materials and reagents are varied systematically, so this pair needn't be a known or workable etch. Each value is the energy of its equation's right side less the left, so a large positive one is a very unfavourable step. What isn't in square brackets is a gas. Each gas is the one written molecule, though some would condense or form dimers, as those of Al and Ga do strongly. Plane-wave PAW DFT, with no zero-point terms. Learned potentials proposed the structures, r²SCAN+rVV10 converged them, and any other method is a single point on those. RPBE has no dispersion term, so can put a state that dispersion binds, as it does a large adsorbed molecule, far too high. This sort of step hasn't been checked against measurements on surfaces. With two or more ligands on the atom, one search alone can miss a far lower form. "], "members": [{"member": "1", "note": "[Ni with 1 PMe₃] → [vacancy] + NiF₂(PMe₃). In r²SCAN+rVV10 another spin of NiF₂(PMe₃) lies within 0.3 eV, which the other methods didn't calculate and may prefer. The Ni ion's spin changes, on which methods differ much. In r²SCAN+rVV10 the vacancy can heal by 0.9 eV. HSE06-D3(BJ) is less sure here. Its own record lists a doubt.", "r²SCAN+rVV10": 6.15, "HSE06-D3(BJ)": 5.87, "rev-vdW-DF2": 4.33, "RPBE": 2.41, "ωB97M-V": 6.31}, {"member": "2", "note": "[Ni with 2 PMe₃] → [vacancy] + NiF₂(PMe₃)₂. In r²SCAN+rVV10 another spin of the surface lies within 0.3 eV, which the other methods didn't calculate and may prefer. The Ni ion's spin changes, on which methods differ much. In r²SCAN+rVV10 the vacancy can heal by 0.9 eV. HSE06-D3(BJ) and rev-vdW-DF2 are less sure here.", "r²SCAN+rVV10": 4.65, "HSE06-D3(BJ)": 4.44, "ωB97M-V": 4.9}]}, {"quantity": "the energy of the whole removal from this site, in eV", "methods_and_checks": ["A model of a step in thermal atomic layer etching. Materials and reagents are varied systematically, so this pair needn't be a known or workable etch. Each value is the energy of its equation's right side less the left, so a large positive one is a very unfavourable step. What isn't in square brackets is a gas. Each gas is the one written molecule, though some would condense or form dimers, as those of Al and Ga do strongly. Plane-wave PAW DFT, with no zero-point terms. Learned potentials proposed the structures, r²SCAN+rVV10 converged them, and any other method is a single point on those. RPBE has no dispersion term, so can put a state that dispersion binds, as it does a large adsorbed molecule, far too high. This sort of step hasn't been checked against measurements on surfaces. With two or more ligands on the atom, one search alone can miss a far lower form. "], "members": [{"member": "1", "note": "[surface] + PMe₃ → [vacancy] + NiF₂(PMe₃). In r²SCAN+rVV10 another spin of NiF₂(PMe₃) lies within 0.3 eV, which the other methods didn't calculate and may prefer. The Ni ion's spin changes, on which methods differ much. In r²SCAN+rVV10 the vacancy can heal by 0.9 eV. HSE06-D3(BJ) is less sure here. Its own record lists a doubt.", "r²SCAN+rVV10": 3.88, "HSE06-D3(BJ)": 3.79, "rev-vdW-DF2": 2.16, "RPBE": 1.32, "ωB97M-V": 4.25}, {"member": "2", "note": "[surface] + 2 PMe₃ → [vacancy] + NiF₂(PMe₃)₂. The Ni ion's spin changes, on which methods differ much. In r²SCAN+rVV10 the vacancy can heal by 0.9 eV. HSE06-D3(BJ) and rev-vdW-DF2 are less sure here.", "r²SCAN+rVV10": 2.31, "HSE06-D3(BJ)": 2.36, "rev-vdW-DF2": 0.74, "RPBE": 0.27, "ωB97M-V": 2.83}], "agreement": {"margin": 0.03, "all methods but RPBE": {"on_each_member's_sign": {"agree": 2, "disagree": 0}, "on_each_pair's_order": {"agree": 1, "disagree": 0}}, "all methods": {"on_each_member's_sign": {"agree": 2, "disagree": 0}, "on_each_pair's_order": {"agree": 1, "disagree": 0}}, "HSE06-D3(BJ) against r²SCAN+rVV10": {"on_each_member's_sign": {"agree": 2, "disagree": 0}, "on_each_pair's_order": {"agree": 1, "disagree": 0}, "mean_difference": -0.02, "mean_absolute_difference_as_percent_of_the_mean_size": 2.3, "mean_absolute_difference_in_changes_between_members_as_percent_of_their_mean_size": 8.9}, "rev-vdW-DF2 against r²SCAN+rVV10": {"on_each_member's_sign": {"agree": 2, "disagree": 0}, "on_each_pair's_order": {"agree": 1, "disagree": 0}, "mean_difference": -1.65, "mean_absolute_difference_as_percent_of_the_mean_size": 53.2, "mean_absolute_difference_in_changes_between_members_as_percent_of_their_mean_size": 9.6}, "ωB97M-V against r²SCAN+rVV10": {"on_each_member's_sign": {"agree": 2, "disagree": 0}, "on_each_pair's_order": {"agree": 1, "disagree": 0}, "mean_difference": 0.445, "mean_absolute_difference_as_percent_of_the_mean_size": 14.4, "mean_absolute_difference_in_changes_between_members_as_percent_of_their_mean_size": 9.6}, "RPBE against r²SCAN+rVV10": {"on_each_member's_sign": {"agree": 2, "disagree": 0}, "on_each_pair's_order": {"agree": 1, "disagree": 0}, "mean_difference": -2.3, "mean_absolute_difference_as_percent_of_the_mean_size": 74.3, "mean_absolute_difference_in_changes_between_members_as_percent_of_their_mean_size": 33.1}}}, {"quantity": "the energy of the whole removal from the bulk crystal, in eV", "methods_and_checks": ["A model of a step in thermal atomic layer etching. Materials and reagents are varied systematically, so this pair needn't be a known or workable etch. Each value is the energy of its equation's right side less the left, so a large positive one is a very unfavourable step. What isn't in square brackets is a gas. Each gas is the one written molecule, though some would condense or form dimers, as those of Al and Ga do strongly. Plane-wave PAW DFT, with no zero-point terms. Learned potentials proposed the structures, r²SCAN+rVV10 converged them, and any other method is a single point on those. RPBE has no dispersion term, so can put a state that dispersion binds, as it does a large adsorbed molecule, far too high. This sort of step hasn't been checked against measurements on surfaces. With two or more ligands on the atom, one search alone can miss a far lower form. "], "members": [{"member": "1", "note": "[Ni's share of the crystal] + PMe₃ → NiF₂(PMe₃). In r²SCAN+rVV10 another spin of NiF₂(PMe₃) lies within 0.3 eV, which the other methods didn't calculate and may prefer. The Ni ion's spin changes, on which methods differ much. Its own record lists a doubt.", "r²SCAN+rVV10": 1.91, "HSE06-D3(BJ)": 1.98, "rev-vdW-DF2": 0.64, "RPBE": 0.23, "ωB97M-V": 2.26}, {"member": "2", "note": "[Ni's share of the crystal] + 2 PMe₃ → NiF₂(PMe₃)₂. The Ni ion's spin changes, on which methods differ much.", "r²SCAN+rVV10": 0.35, "HSE06-D3(BJ)": 0.55, "rev-vdW-DF2": -0.78, "RPBE": -0.82, "ωB97M-V": 0.84}], "agreement": {"margin": 0.03, "all methods but RPBE": {"on_each_member's_sign": {"agree": 1, "disagree": 1}, "on_each_pair's_order": {"agree": 1, "disagree": 0}}, "all methods": {"on_each_member's_sign": {"agree": 1, "disagree": 1}, "on_each_pair's_order": {"agree": 1, "disagree": 0}}, "HSE06-D3(BJ) against r²SCAN+rVV10": {"on_each_member's_sign": {"agree": 2, "disagree": 0}, "on_each_pair's_order": {"agree": 1, "disagree": 0}, "mean_difference": 0.135, "mean_absolute_difference_as_percent_of_the_mean_size": 11.9, "mean_absolute_difference_in_changes_between_members_as_percent_of_their_mean_size": 8.3}, "rev-vdW-DF2 against r²SCAN+rVV10": {"on_each_member's_sign": {"agree": 1, "disagree": 1}, "on_each_pair's_order": {"agree": 1, "disagree": 0}, "mean_difference": -1.2, "mean_absolute_difference_as_percent_of_the_mean_size": 106.2, "mean_absolute_difference_in_changes_between_members_as_percent_of_their_mean_size": 9.0}, "ωB97M-V against r²SCAN+rVV10": {"on_each_member's_sign": {"agree": 2, "disagree": 0}, "on_each_pair's_order": {"agree": 1, "disagree": 0}, "mean_difference": 0.42, "mean_absolute_difference_as_percent_of_the_mean_size": 37.2, "mean_absolute_difference_in_changes_between_members_as_percent_of_their_mean_size": 9.0}, "RPBE against r²SCAN+rVV10": {"on_each_member's_sign": {"agree": 1, "disagree": 1}, "on_each_pair's_order": {"agree": 1, "disagree": 0}, "mean_difference": -1.42, "mean_absolute_difference_as_percent_of_the_mean_size": 126.1, "mean_absolute_difference_in_changes_between_members_as_percent_of_their_mean_size": 32.7}}}]}